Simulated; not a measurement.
{"material": "P6₃/mmc Ti₂AlN(10-10) on R-3m SrNiF₆(11-20)", "family": "metals on semiconductors and insulators", "design": {"substrate": "SrNiF6", "film": "Ti2AlN", "fit": 1}, "method": "One abrupt interface between two stoichiometric slabs in vacuum, at 0 K, with the film strained to the substrate. Indices are on the axes of each space group's standard setting. Each crystal was relaxed beforehand in r²SCAN+rVV10 in VASP. The learned potential PET-MAD ranked its faces and endings, and with D3 chose the arrangement, and but for magnetic metals and some other magnets set the film's thinning and inner displacements and each slab's far face, which DFT holds as they are. r²SCAN+rVV10 in our DFT code (PAW, 480 eV, dipole correction) relaxed up to 6 Å on each side of the interface, and the same atoms of each slab alone, for up to three pairs of endings. The values are those of the pair with the highest work of separation less the cost of its two cuts, which is the potential's less what the bare slabs gain in DFT. Band edges are those of the unstrained bulk crystals in HSE06, plus any spin–orbit shift from r²SCAN in VASP, lined up by the atoms' potentials in each slab's middle, and followed to the interface along any field there.", "check_against_measurements": {"summary": "The barriers were compared with published measurements on 249 pairs, whatever face was measured and with a pair's two barriers related by its measured gap, and were 0.45 eV off for electrons and 0.53 for holes (root mean square), with the largest misses on wide gaps. Their differences between two substrates under one metal beat predicting none, though for electrons only narrowly without the gaps of over 5 eV, but those between two metals on one substrate didn't: they were 0.44 eV off against 0.38, though 70% of those measured at 0.2 eV or more had the right sign. The works were compared with those of 62 pairs, mostly from liquid drops on ceramics or glass and then raised by 28% (the median by which the solid metals' calculated surface energies exceed their liquids' measured surface tensions), and were 0.76 J/m² too high on average, most of all on nitrides, SiC and diamond, and their differences were worse than predicting none (1.04 against 0.54 J/m²). The dipole is unchecked. Where two metals' barriers were calculated to differ by 0.65 eV or more, the measured difference was typically a third of that, so a ranking of metals is the calculation's, and may not hold in real contacts. The 25 electron barriers that were calculated at 0.6 eV or less, with 1.5 eV or more for holes, were 0.5 eV too low on average. About a fifth of the library was added after this comparison: most of its magnets, ordered alloys and semimetals, every crystal of over 24 atoms, and those with Pr, Nd or a noble gas. Eleven electron barriers with those metals, seven of them Cr's, were then 0.77 eV off, or 0.43 without Cr on BN, which was 2.2 eV too low. Three more were stopped unfinished.", "properties": {"electron barrier": {"bar": "missed, with an error in a change of substrate of 0.63 eV, against a bar of 0.40 and 1.31 for predicting no change", "least_change_taken_as_resolved": "0.65 eV"}, "hole barrier": {"bar": "missed, with an error in a change of substrate of 0.80 eV, against a bar of 0.40 and 1.71 for predicting no change", "least_change_taken_as_resolved": "0.8 eV"}}, "failed": {"a barrier's change between two metals on one substrate": "an error of 0.44 eV, against a bar of 0.40 and 0.38 for predicting no change", "work of separation": "an error in a change of 1.04 J/m², against a bar of 0.45 and 0.54 for predicting no change"}}, "warnings": ["Nothing tests whether the two crystals would react, or whether this interface could be grown. Other faces, endings or oxygen contents can give very different values."], "caution": "Some of these results are doubtful; see the notes after them.", "substrate": {"formula": "SrNiF6", "space_group": "R-3m", "lattice_lengths_A": [7.042, 7.042, 6.602], "face": "(11-20)", "cells_in_the_ending": 1, "outer_planes_before_relaxing": "F₂, SrNiF₂ at 1.2 Å, F₂ at 2.5 Å", "hse06_gap_eV": 3.84, "r2scan_rvv10_gap_without_spin_orbit_coupling_eV": 2.03, "spin_orbit_coupling_included": true, "bare_ionisation_energy_eV": 10.81, "bare_electron_affinity_eV": 6.98}, "film": {"formula": "Ti2AlN", "space_group": "P6_3/mmc", "lattice_lengths_A": [2.975, 2.975, 13.605], "face": "(10-10)", "cells_in_the_ending": 1, "outer_planes_before_relaxing": "Al, Ti₂ at 0.9 Å, N₂ at 1.7 Å, Ti₂Al at 2.6 Å", "note": "The lattice lengths are the unstrained crystal's, and the bare levels the strained film's.", "bare_work_function_eV": 4.05}, "fit": "2 cells of Ti₂AlN(10-10) on 3 of SrNiF₆(11-20), with [1-210] along [1-102], in 80.5 Å² and 224 atoms; the film is strained by +1.6% and −2.1% in the plane and +0.4% along its normal", "values": {"electron_barrier_eV": 0.49, "hole_barrier_eV": 3.34, "work_of_separation_J_per_m2": 3.76, "shortest_distance_across_A": 1.79, "interface_dipole_eV": -3.42}, "standard_errors": {"electron_barrier_eV": 0.2, "hole_barrier_eV": 0.2, "interface_dipole_eV": 0.2}, "definitions": {"electron_barrier_eV": "The substrate's conduction edge less the Fermi level.", "hole_barrier_eV": "The Fermi level less the substrate's valence edge.", "work_of_separation_J_per_m2": "The energy to part the interface into two relaxed slabs, with the film still strained.", "shortest_distance_across_A": "The shortest distance between an atom of the substrate and one of the film.", "interface_dipole_eV": "How far joining raises the film's levels against the substrate's, from where a common vacuum level puts them.", "standard_errors": "Rough allowances for tied endings, a field in a slab, charge in r²SCAN's bands or a semimetal's gap on the k-mesh. They aren't statistical, and leave out the method's own error."}, "search": ["the learned potential PET-MAD, with D3's dispersion, relaxed 32 placings, and has a work of separation of 4.28 J/m² for this one", "SrNiF₆ ends, before relaxing and in one cell of its face, in F₂, SrNiF₂ at 1.2 Å, F₂ at 2.5 Å", "Ti₂AlN ends, before relaxing and in one cell of its face, in Al, Ti₂ at 0.9 Å, N₂ at 1.7 Å, Ti₂Al at 2.6 Å"], "other_endings": [], "bonding": "shortest distance across 1.79 Å (Ti–F, the film's atom first); contacts within 1.17 times their covalent radii and 0.7 Å of both atoms' shortest: Ti–F 14.9 per nm² at 1.79–2.22 Å, Al–F 5.0 per nm² at 1.81–1.89 Å", "structure": {"cell_A": [[-1.481, 5.806, 0.0], [-12.388, -5.806, 0.0], [0.0, 0.0, 48.0]], "symbols": "F F Sr Ni F F F F F F Sr Ni F F F F F F Sr Ni F F F F F F Sr Ni F F F F F F Sr Ni F F F F F F Sr Ni F F F F F F Sr Ni F F F F F F Sr Ni F F F F F F Sr Ni F F F F F F Sr Ni F F F F F F Sr Ni F F F F F F Sr Ni F F F F F F Sr Ni F F F F F F Sr Ni F F F F F F Sr Ni F F F F F F Sr Ni F F F F F F Sr Ni F F F F F F Sr Ni F F F F Al Ti Ti N N Ti Ti Al Ti Ti Al N N Ti Ti Al Ti Ti Al N N Ti Ti Al Ti Ti Al N N Ti Ti Al Ti Ti Al N N Ti Ti Al Al Ti Ti N N Ti Ti Al Ti Ti Al N N Ti Ti Al Ti Ti Al N N Ti Ti Al Ti Ti Al N N Ti Ti Al Ti Ti Al N N Ti Ti Al", "substrate_atoms": 144, "positions_from_the_learned_potential_A": [[-5.86, 0.7, 6.53], [-8.04, -0.68, 6.55], [-8.51, -2.89, 7.94], [-6.94, 0.01, 7.74], [-6.12, -1.58, 7.71], [-7.75, 1.6, 7.73], [-8.02, -0.64, 9.02], [-5.82, 0.64, 9.0], [-5.09, -2.28, 10.15], [-8.8, 2.3, 10.16], [-9.25, 0.0, 11.34], [-6.2, -2.9, 11.39], [-6.93, 1.3, 11.37], [-6.94, -1.29, 11.38], [-8.81, 2.3, 12.61], [-5.06, -2.3, 12.61], [-5.8, 0.61, 13.67], [-8.07, -0.61, 13.67], [-8.51, -2.9, 14.9], [-6.93, -0.0, 14.9], [-6.2, -1.62, 14.9], [-7.67, 1.62, 14.9], [-8.07, -0.61, 16.13], [-5.8, 0.61, 16.13], [-5.06, -2.3, 17.19], [-8.81, 2.3, 17.19], [-9.25, -0.0, 18.42], [-7.67, 2.9, 18.42], [-6.94, 1.28, 18.42], [-6.93, -1.28, 18.42], [-8.81, 2.3, 19.65], [-5.06, -2.3, 19.65], [-5.8, 0.61, 20.71], [-8.07, -0.61, 20.71], [-8.51, -2.9, 21.7], [-6.91, -0.02, 21.96], [-6.14, -1.62, 21.96], [-7.71, 1.57, 22.03], [-8.0, -0.75, 23.25], [-5.82, 0.65, 23.31], [-5.03, -2.08, 24.42], [-8.67, 2.35, 24.49], [-9.17, 0.11, 25.03], [-6.11, -2.67, 25.66], [-6.61, 0.75, 27.3], [-7.98, -1.34, 27.01], [-8.54, 2.27, 27.01], [-5.41, -1.61, 27.08], [-1.24, 0.7, 6.53], [-3.42, -0.68, 6.55], [-5.37, 2.91, 7.94], [-2.31, 0.01, 7.74], [-2.98, 4.23, 7.71], [-3.13, 1.6, 7.73], [-3.4, -0.64, 9.02], [-1.2, 0.64, 9.0], [-1.94, 3.53, 10.15], [-4.18, 2.3, 10.16], [-4.63, 0.0, 11.34], [-3.05, 2.91, 11.39], [-2.31, 1.3, 11.37], [-3.8, 4.51, 11.38], [-4.19, 2.3, 12.61], [-1.92, 3.51, 12.61], [-1.18, 0.61, 13.67], [-3.45, -0.61, 13.67], [-5.36, 2.9, 14.9], [-2.31, -0.0, 14.9], [-3.06, 4.19, 14.9], [-3.05, 1.62, 14.9], [-3.45, -0.61, 16.13], [-1.18, 0.61, 16.13], [-1.92, 3.51, 17.19], [-4.19, 2.3, 17.19], [-4.62, -0.0, 18.42], [-3.05, 2.9, 18.42], [-2.32, 1.28, 18.42], [-3.79, 4.52, 18.42], [-4.19, 2.3, 19.65], [-1.92, 3.51, 19.65], [-1.18, 0.61, 20.71], [-3.45, -0.61, 20.71], [-5.41, 2.9, 21.7], [-2.31, -0.01, 21.93], [-2.96, 4.2, 22.01], [-3.14, 1.59, 22.03], [-3.38, -0.71, 23.18], [-1.24, 0.68, 23.19], [-1.37, 3.61, 26.04], [-4.69, 2.21, 26.05], [-4.28, 0.04, 25.21], [-3.03, 2.91, 26.1], [-2.31, 1.26, 26.04], [-3.74, 4.57, 25.99], [-4.42, 2.9, 28.83], [-1.99, 3.15, 28.83], [-10.48, 0.7, 6.53], [-12.67, -0.68, 6.55], [-0.74, 2.91, 7.94], [-11.56, 0.01, 7.74], [-10.74, -1.58, 7.71], [-10.89, -4.21, 7.73], [-12.65, -0.64, 9.02], [-10.45, 0.64, 9.0], [-9.71, -2.28, 10.15], [-11.94, -3.51, 10.16], [-0.01, 0.0, 11.34], [-10.82, -2.9, 11.39], [-10.07, -4.51, 11.37], [-11.56, -1.29, 11.38], [-11.95, -3.51, 12.61], [-9.68, -2.3, 12.61], [-10.42, 0.61, 13.67], [-12.69, -0.61, 13.67], [-13.13, -2.9, 14.9], [-11.56, -0.0, 14.9], [-10.82, -1.62, 14.9], [-10.81, -4.19, 14.9], [-12.69, -0.61, 16.13], [-10.42, 0.61, 16.13], [-9.68, -2.3, 17.19], [-11.95, -3.51, 17.19], [-13.87, -0.0, 18.42], [-10.82, -2.9, 18.42], [-10.08, -4.52, 18.42], [-11.55, -1.28, 18.42], [-11.95, -3.51, 19.65], [-9.68, -2.3, 19.65], [-10.42, 0.61, 20.71], [-12.69, -0.61, 20.71], [-13.08, -2.91, 21.7], [-11.58, 0.01, 21.96], [-10.78, -1.58, 22.02], [-10.87, -4.19, 21.96], [-12.69, -0.65, 23.28], [-10.5, 0.74, 23.26], [-10.07, -2.02, 24.62], [-12.05, -3.63, 24.39], [-0.27, 0.0, 25.22], [-11.14, -2.94, 25.72], [-9.28, -4.29, 27.05], [-12.12, -0.57, 27.34], [-11.83, -4.09, 27.07], [-10.22, -2.11, 27.11], [-2.83, 1.56, 41.47], [-5.39, 2.51, 40.74], [-1.01, 3.51, 40.73], [-12.61, -0.57, 40.1], [-6.17, 0.79, 40.11], [-7.6, 2.0, 39.18], [-10.45, -4.68, 39.18], [-3.2, 3.01, 39.1], [-4.26, -1.82, 38.3], [-1.39, 4.94, 38.3], [-8.65, -2.79, 38.27], [-11.55, -4.96, 37.45], [-6.5, 2.27, 37.46], [-7.23, 0.56, 36.58], [-11.55, -0.35, 36.58], [-2.83, 1.56, 36.6], [-5.36, 2.56, 35.74], [-1.03, 3.46, 35.74], [-9.76, 1.57, 35.74], [-12.68, -0.62, 34.88], [-6.11, 0.84, 34.88], [-7.61, 2.03, 34.02], [-10.44, -4.71, 34.01], [-3.2, 3.01, 34.02], [-4.26, -1.81, 33.16], [-1.37, 4.91, 33.16], [-8.65, -2.79, 33.25], [-11.56, -4.99, 32.3], [-6.47, 2.28, 32.28], [-7.28, 0.58, 31.4], [-11.5, -0.36, 31.41], [-2.82, 1.49, 31.56], [-5.29, 2.59, 30.36], [-1.11, 3.44, 30.37], [-9.81, 1.73, 30.77], [-11.9, -3.54, 29.71], [-5.41, -2.05, 29.71], [-7.38, 2.0, 28.73], [-10.67, -4.81, 28.65], [-8.61, -2.82, 27.91], [-3.57, 4.46, 41.47], [-4.65, -0.39, 40.74], [-0.26, 0.61, 40.73], [-11.87, -3.47, 40.1], [-5.43, -2.11, 40.11], [-6.86, -0.9, 39.18], [-11.19, -1.78, 39.18], [-2.46, 0.11, 39.1], [-5.0, 1.08, 38.3], [-0.65, 2.04, 38.3], [-9.39, 0.12, 38.27], [-12.29, -2.05, 37.45], [-5.76, -0.63, 37.46], [-6.49, -2.34, 36.58], [-10.81, -3.25, 36.58], [-3.57, 4.46, 36.6], [-4.62, -0.34, 35.74], [-0.29, 0.55, 35.74], [-9.02, -1.34, 35.74], [-11.94, -3.52, 34.88], [-5.37, -2.07, 34.88], [-6.86, -0.88, 34.01], [-11.17, -1.8, 34.02], [-2.46, 0.11, 34.03], [-5.02, 1.11, 33.16], [-0.66, 2.03, 33.16], [-9.39, 0.11, 33.22], [-12.32, -2.06, 32.29], [-5.75, -0.6, 32.29], [-6.44, -2.33, 31.46], [-10.87, -3.26, 31.46], [-3.58, 4.55, 31.56], [-4.67, -0.36, 30.59], [-0.25, 0.58, 30.6], [-8.98, -1.51, 30.77], [-12.71, -0.59, 29.77], [-6.07, 0.81, 29.76], [-6.62, -0.79, 28.64], [-11.38, -1.78, 28.79], [-9.38, 0.11, 28.92]], "relaxed_positions_A": [[-5.86, 0.7, 6.53], [-8.04, -0.68, 6.55], [-8.51, -2.89, 7.94], [-6.94, 0.01, 7.74], [-6.12, -1.58, 7.71], [-7.75, 1.6, 7.73], [-8.02, -0.64, 9.02], [-5.82, 0.64, 9.0], [-5.09, -2.28, 10.15], [-8.8, 2.3, 10.16], [-9.25, 0.0, 11.34], [-6.2, -2.9, 11.39], [-6.93, 1.3, 11.37], [-6.94, -1.29, 11.38], [-8.81, 2.3, 12.61], [-5.06, -2.3, 12.61], [-5.8, 0.61, 13.67], [-8.07, -0.61, 13.67], [-8.51, -2.9, 14.9], [-6.93, 0.0, 14.9], [-6.2, -1.62, 14.9], [-7.67, 1.62, 14.9], [-8.07, -0.61, 16.13], [-5.8, 0.61, 16.13], [-5.06, -2.3, 17.19], [-8.81, 2.3, 17.19], [-9.25, 0.0, 18.42], [-7.67, 2.9, 18.42], [-6.94, 1.28, 18.42], [-6.93, -1.28, 18.42], [-8.81, 2.3, 19.65], [-5.06, -2.3, 19.65], [-5.8, 0.61, 20.71], [-8.07, -0.61, 20.71], [-8.5, -2.91, 21.73], [-6.9, -0.04, 21.99], [-6.12, -1.63, 21.94], [-7.72, 1.54, 22.1], [-7.99, -0.86, 23.28], [-5.8, 0.67, 23.38], [-5.06, -2.05, 24.4], [-8.71, 2.42, 24.55], [-9.07, 0.15, 25.0], [-6.13, -2.56, 25.68], [-6.72, 0.81, 27.33], [-8.09, -1.28, 27.1], [-8.54, 2.43, 27.09], [-5.43, -1.44, 27.04], [-1.24, 0.7, 6.53], [-3.42, -0.68, 6.55], [-5.37, 2.91, 7.94], [-2.31, 0.01, 7.74], [-2.98, 4.23, 7.71], [-3.13, 1.6, 7.73], [-3.4, -0.64, 9.02], [-1.2, 0.64, 9.0], [-1.94, 3.53, 10.15], [-4.18, 2.3, 10.16], [-4.63, 0.0, 11.34], [-3.05, 2.91, 11.39], [-2.31, 1.3, 11.37], [-3.8, 4.51, 11.38], [-4.19, 2.3, 12.61], [-1.92, 3.51, 12.61], [-1.18, 0.61, 13.67], [-3.45, -0.61, 13.67], [-5.36, 2.9, 14.9], [-2.31, 0.0, 14.9], [-3.06, 4.19, 14.9], [-3.05, 1.62, 14.9], [-3.45, -0.61, 16.13], [-1.18, 0.61, 16.13], [-1.92, 3.51, 17.19], [-4.19, 2.3, 17.19], [-4.62, 0.0, 18.42], [-3.05, 2.9, 18.42], [-2.32, 1.28, 18.42], [-3.79, 4.52, 18.42], [-4.19, 2.3, 19.65], [-1.92, 3.51, 19.65], [-1.18, 0.61, 20.71], [-3.45, -0.61, 20.71], [-5.39, 2.88, 21.76], [-2.31, -0.01, 21.93], [-2.96, 4.16, 22.03], [-3.15, 1.62, 22.06], [-3.38, -0.74, 23.16], [-1.26, 0.69, 23.19], [-1.34, 3.61, 26.05], [-4.67, 2.22, 26.01], [-4.24, 0.05, 25.19], [-3.01, 2.91, 26.05], [-2.28, 1.26, 26.03], [-3.72, 4.56, 25.94], [-4.44, 2.9, 28.76], [-2.0, 3.16, 28.76], [-10.48, 0.7, 6.53], [-12.67, -0.68, 6.55], [-0.74, 2.91, 7.94], [-11.56, 0.01, 7.74], [-10.74, -1.58, 7.71], [-10.89, -4.21, 7.73], [-12.65, -0.64, 9.02], [-10.45, 0.64, 9.0], [-9.71, -2.28, 10.15], [-11.94, -3.51, 10.16], [-0.01, 0.0, 11.34], [-10.82, -2.9, 11.39], [-10.07, -4.51, 11.37], [-11.56, -1.29, 11.38], [-11.95, -3.51, 12.61], [-9.68, -2.3, 12.61], [-10.42, 0.61, 13.67], [-12.69, -0.61, 13.67], [-13.13, -2.9, 14.9], [-11.56, 0.0, 14.9], [-10.82, -1.62, 14.9], [-10.81, -4.19, 14.9], [-12.69, -0.61, 16.13], [-10.42, 0.61, 16.13], [-9.68, -2.3, 17.19], [-11.95, -3.51, 17.19], [-13.87, 0.0, 18.42], [-10.82, -2.9, 18.42], [-10.08, -4.52, 18.42], [-11.55, -1.28, 18.42], [-11.95, -3.51, 19.65], [-9.68, -2.3, 19.65], [-10.42, 0.61, 20.71], [-12.69, -0.61, 20.71], [-13.09, -2.89, 21.77], [-11.58, 0.02, 21.99], [-10.78, -1.57, 22.04], [-10.87, -4.2, 21.97], [-12.71, -0.69, 23.31], [-10.48, 0.8, 23.3], [-10.29, -1.82, 24.74], [-12.05, -3.62, 24.38], [-0.24, -0.02, 25.19], [-11.19, -2.95, 25.75], [-9.21, -4.33, 27.19], [-12.07, -0.59, 27.36], [-11.81, -4.2, 27.03], [-10.25, -2.24, 27.2], [-2.84, 1.57, 41.44], [-5.4, 2.52, 40.71], [-1.02, 3.52, 40.71], [-12.62, -0.56, 40.08], [-6.19, 0.8, 40.08], [-7.61, 2.01, 39.16], [-10.46, -4.67, 39.16], [-3.21, 3.02, 39.07], [-4.27, -1.81, 38.28], [-1.41, 4.95, 38.28], [-8.66, -2.78, 38.24], [-11.56, -4.95, 37.43], [-6.51, 2.28, 37.43], [-7.24, 0.57, 36.56], [-11.57, -0.34, 36.56], [-2.84, 1.57, 36.58], [-5.37, 2.57, 35.72], [-1.05, 3.47, 35.72], [-9.78, 1.58, 35.71], [-12.69, -0.61, 34.85], [-6.12, 0.85, 34.85], [-7.63, 2.04, 33.98], [-10.45, -4.7, 33.96], [-3.21, 3.02, 34.02], [-4.26, -1.82, 33.14], [-1.39, 4.92, 33.14], [-8.67, -2.77, 33.22], [-11.58, -4.97, 32.27], [-6.46, 2.29, 32.25], [-7.29, 0.59, 31.38], [-11.52, -0.35, 31.39], [-2.84, 1.53, 31.55], [-5.26, 2.61, 30.32], [-1.17, 3.43, 30.32], [-9.83, 1.75, 30.79], [-11.97, -3.56, 29.69], [-5.36, -2.01, 29.69], [-7.41, 2.0, 28.79], [-10.73, -4.84, 28.68], [-8.63, -2.79, 27.96], [-3.58, 4.47, 41.44], [-4.66, -0.38, 40.71], [-0.28, 0.62, 40.71], [-11.88, -3.47, 40.08], [-5.45, -2.1, 40.08], [-6.87, -0.89, 39.16], [-11.2, -1.77, 39.16], [-2.47, 0.12, 39.07], [-5.01, 1.09, 38.28], [-0.67, 2.05, 38.28], [-9.4, 0.13, 38.24], [-12.3, -2.04, 37.43], [-5.77, -0.62, 37.43], [-6.5, -2.33, 36.56], [-10.83, -3.24, 36.56], [-3.58, 4.47, 36.58], [-4.63, -0.33, 35.72], [-0.31, 0.56, 35.72], [-9.04, -1.33, 35.71], [-11.95, -3.51, 34.85], [-5.38, -2.06, 34.85], [-6.88, -0.87, 33.97], [-11.18, -1.79, 33.98], [-2.47, 0.12, 33.99], [-5.03, 1.12, 33.14], [-0.68, 2.06, 33.14], [-9.4, 0.11, 33.18], [-12.35, -2.06, 32.25], [-5.75, -0.6, 32.26], [-6.44, -2.32, 31.41], [-10.88, -3.24, 31.41], [-3.59, 4.51, 31.55], [-4.64, -0.35, 30.61], [-0.3, 0.59, 30.62], [-8.97, -1.52, 30.74], [-12.82, -0.58, 29.76], [-6.0, 0.82, 29.74], [-6.61, -0.74, 28.67], [-11.39, -1.75, 28.84], [-9.4, 0.14, 28.98]], "largest_force_eV_per_A": 0.057}, "notes_on_the_results": {"known_limit": "The crystals have begun to react or mix, which the values include, where atoms have lost at least half of their shortest bonds to their own crystal and are bonded to the other: 4 F of SrNiF₆ (from Ni to Ti) and 2 F of SrNiF₆ (from Ni to Al). Against measurements of liquid metals on crystals with a gap, this method's works of separation did worse than predicting no change. They are those of ideal, clean faces, and can be many times the measured ones, above all on diamond, SiC and nitrides.", "warnings": ["The Fermi level has reached r²SCAN's own conduction band, whose carriers hold it back, so the barriers are less sure. The edges are read just behind the relaxed atoms.", "The joined cell has rearranged, moving an atom of F in SrNiF₆ by 2.2 Å, and another search could end elsewhere."]}, "run_times": ["structure search with the learned potential PET-MAD and D3 (224 atoms): 1,001 s on 16 vCPUs (AMD EPYC).", "r²SCAN+rVV10 potentials and edges of a bulk crystal in our DFT code (8 atoms): 7 s on 16 vCPUs (AMD EPYC).", "HSE06 band edges of a bulk crystal in our DFT code (8 atoms): 7 s on 16 vCPUs (AMD EPYC).", "r²SCAN+rVV10 relaxation of a slab in our DFT code, 3 runs (80 to 224 atoms): 99 to 3,075 s each on 16 vCPUs (AMD EPYC, Intel Xeon).", "r²SCAN+rVV10 single point of a slab in our DFT code (224 atoms): 492 s on 60 vCPUs (AMD EPYC).", "r²SCAN+rVV10 single point of a slab in our DFT code, 2 runs (80 to 144 atoms): 69 to 254 s each on 16 vCPUs (AMD EPYC)."]}